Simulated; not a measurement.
{"formula": "La4CuAl3", "space_group": "P4/mmm", "property": "orbital make-up of the electronic states", "method": {"name": "r²SCAN, with Löwdin's projections of the states", "program": "our DFT code", "known_error": "In our tests on 61 crystals, our DFT code and VASP agreed within 0.05 eV on a centre and 1 point on a share nine times in ten, but another choice of orbitals often changes a share by 10 to 60% of itself, and typically moves a centre by 0.1 eV, or by 0.3 for an early metal's d and 0.7 for a metal's p."}, "notes": ["Our DFT code projects the states on free atoms' orbitals, made orthogonal by Löwdin's method, and our own script averages over energy, so counts and shares are approximate.", "A shell's centre is the mean energy of the middle 80% of its filled states, over all its element's atoms, and its marks are the means around their 10% and 90% points. Its count includes its share of the bonds, so a formally empty shell has one too.", "Energies are from the Fermi level, and states are counted down to −12 eV, or −17 for La 5d and Al 3p. A shell may have gaps between its marks, so its centre is a mean and needn't be a level. Weight in a distant band can pull a mark far out, and the centre too.", "Densities of states are of both spins, and are converged to about 5%, except beside narrow peaks and in dips. Those at the Fermi level are averaged over about 0.1 eV, so beside a steep edge they take in its tail.", "The rest of the states lies in shells that aren't named, such as most elements' outer s, or in no orbital, as between the atoms. Most metals' empty p shells aren't projected on, so their neighbours' counts and shares take in part of that weight.", "The d shell of La is wide enough to take in part of the neighbours' states, so its weight in the filled states and at the Fermi level can be too high.", "The f shell of La is empty in the free atom, so its count is mixed in from other states, and its weight in the filled states and at the Fermi level depends much on the projection."], "structure": {"cell": {"a": 3.661, "c": 15.995}, "sites": [["La", "2g", 0, 0, 0.1159], ["La", "2g", 0, 0, 0.3713], ["Cu", "1c", 0.5, 0.5, 0], ["Al", "1d", 0.5, 0.5, 0.5], ["Al", "2h", 0.5, 0.5, 0.241]], "relaxed_in": "r²SCAN", "starting_structure": "a guess, made by putting other elements into a known structure and scaling its cell"}, "values": {"filled_shells": {"La 5d": {"electrons_per_atom": 2.3, "centre_eV": -1.75, "lower_mark_eV": -4.6, "upper_mark_eV": -0.2}, "La 4f": {"electrons_per_atom": 0.2, "centre_eV": -1.06, "lower_mark_eV": -3.3, "upper_mark_eV": -0.2}, "Cu 3d": {"electrons_per_atom": 9.7, "centre_eV": -2.87, "lower_mark_eV": -3.1, "upper_mark_eV": -2.5}, "Al 3p": {"electrons_per_atom": 1.9, "centre_eV": -1.4, "lower_mark_eV": -3.6, "upper_mark_eV": -0.3}}, "states_at_the_fermi_level_per_eV_per_atom": 0.61, "mean_states_per_eV_per_atom_in_ranges_from_the_fermi_level": {"−1.5 to 0 eV": 0.81, "−0.3 to 0 eV": 0.93, "0 to 0.3 eV": 0.52, "0 to 1.5 eV": 0.93}, "shares_at_the_fermi_level_percent": {"La 5d": 59, "Al 3p": 21, "La 4f": 7, "Cu 3d": 3, "the rest": 10}, "states_at_the_fermi_level_per_eV_per_atom_of_its_element": {"La 5d": 0.72, "La 4f": 0.088, "Cu 3d": 0.13, "Al 3p": 0.34}}, "ground_state": {"method": "r²SCAN", "program": "our DFT code", "energy_above_hull_meV_per_atom": 88, "magnetic_order": "none"}, "notes_on_the_results": {"notes": ["Within 1.5 eV of the Fermi level the density of states, per eV and atom and averaged over about 0.1 eV, is highest (1.48) at +1.40 eV. Within 1.5 eV of the Fermi level it is lowest (0.44) at +0.25 eV."]}, "run_times": {"this_property": ["Our DFT code, r²SCAN single point with density of states (8 atoms, 300 k-points, 1,620-point k-mesh for the density of states): 22 s on 16 vCPUs (Intel Xeon)."]}}